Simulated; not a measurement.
{"series": "Selective deposition: each precursor on a layer of SiMe₂(NMe₂)₂ [bis(dimethylamino)dimethylsilane] on methylated amorphous SiO₂ (a model of SiOCH), with 2.8 Si–CH₃ and 1.4 OH per nm²", "what_changes": "the precursor", "about": "These values are gathered from the members' own records, and the series may have further members that aren't given here. A pair of members is compared in the methods that have both. The methods disagree on it if two put it in opposite orders, each by more than any stated margin, and it's otherwise too close to tell if one is within that margin. Signs are counted likewise. A percentage is null where the mean size is within the margin. Agreement between methods doesn't show that they're right.", "quantities": [{"quantity": "the whole precursor's adsorption energy on the full layer, in eV", "methods_and_checks": ["Plane-wave PAW DFT on slabs in the DFT code. Learned potentials proposed the structures, r²SCAN+rVV10 converged them, and any other method is a single point on those. Energies have no zero-point terms. Each member has the fastest of its searched reactions, by transition-state theory at 250 °C and 10 Pa, so the sort can change along the series. A product can fall back until its by-product leaves, or until a further step uses it up, which is assumed to take a second. An H atom that splits off an arriving molecule on a metal is assumed not to return. The layer is one packing in a small periodic cell, on an ideal slab, and a missing molecule repeats in every cell. A real layer has a range of gaps, and boundaries and dirt, and can spread aside to make room. A co-reactant can also change it, as by hydrolysing a silane's remaining ligands. So these numbers don't say whether a real film grows. No barrier in a layer has been checked against a measurement. Forty cases on layers were searched again, from another seed and with twice the effort. In r²SCAN+rVV10, 76 bound states moved by 0.06 eV on average (5% of the binding), and three were lower by 0.2 to 0.9 eV. 126 reactions' tops moved by 0.15 eV (13% of their mean distance from the gas's level): 12 were lower by 0.2 to 1.3 eV, and 14 higher by 0.2 to 1.0. So the fastest rate at 250 °C moved over a hundredfold on 17 of 75 faces. Both searches share their potentials and their rules for sites, and can miss the same path. These are calculated steps on ideal slabs, and no forecast of whether or where a film grows, even where the methods agree. A rule that we built on such steps called 22 of 50 published cases of selective deposition rightly (44%), where always saying “no selectivity” gets 25."], "members": [{"member": "CoCp(CO)₂ [dicarbonyl(cyclopentadienyl)cobalt]", "r²SCAN+rVV10": -0.56, "rev-vdW-DF2": -0.5, "optB88-vdW": -0.74, "HSE06-D3(BJ)": -0.61}, {"member": "CoCp₂ [bis(cyclopentadienyl)cobalt]", "r²SCAN+rVV10": -0.61, "rev-vdW-DF2": -0.57, "optB88-vdW": -0.81, "HSE06-D3(BJ)": -0.68}, {"member": "Hf(NMe₂)₄ [tetrakis(dimethylamido)hafnium]", "r²SCAN+rVV10": -0.82, "rev-vdW-DF2": -0.72, "optB88-vdW": -1.13, "HSE06-D3(BJ)": -0.94, "ωB97M-V": -0.93}, {"member": "HfCl₄ [hafnium tetrachloride]", "r²SCAN+rVV10": -0.48, "rev-vdW-DF2": -0.42, "optB88-vdW": -0.65, "HSE06-D3(BJ)": -0.68, "ωB97M-V": -0.54}, {"member": "MoO₂Cl₂ [dichlorodioxomolybdenum]", "r²SCAN+rVV10": -0.5, "rev-vdW-DF2": -0.43, "optB88-vdW": -0.64, "HSE06-D3(BJ)": -0.68}, {"member": "Ru(C₆H₆)(chd) [(benzene)(1,3-cyclohexadiene)ruthenium]", "r²SCAN+rVV10": -0.67, "rev-vdW-DF2": -0.61, "optB88-vdW": -0.89, "HSE06-D3(BJ)": -0.77, "ωB97M-V": -0.77}, {"member": "Ru(EtCp)(dmpd) [(2,4-dimethylpentadienyl)(ethylcyclopentadienyl)ruthenium]", "r²SCAN+rVV10": -0.74, "rev-vdW-DF2": -0.66, "optB88-vdW": -0.97, "HSE06-D3(BJ)": -0.83, "ωB97M-V": -0.85}, {"member": "Ru(EtCp)₂ [bis(ethylcyclopentadienyl)ruthenium]", "r²SCAN+rVV10": -0.76, "rev-vdW-DF2": -0.7, "optB88-vdW": -1.03, "HSE06-D3(BJ)": -0.87, "ωB97M-V": -0.88}, {"member": "Ru(PhEt)(Et-chd) [(1-ethyl-1,4-cyclohexadiene)(ethylbenzene)ruthenium]", "r²SCAN+rVV10": -0.72, "rev-vdW-DF2": -0.65, "optB88-vdW": -0.98, "HSE06-D3(BJ)": -0.8, "ωB97M-V": -0.83}, {"member": "Ru(acac)₂(CO)₂ [bis(acetylacetonato)dicarbonylruthenium]", "r²SCAN+rVV10": -0.82, "rev-vdW-DF2": -0.72, "optB88-vdW": -1.11, "HSE06-D3(BJ)": -0.9, "ωB97M-V": -0.89}, {"member": "Ru(chd)(CO)₃ [tricarbonyl(1,3-cyclohexadiene)ruthenium]", "r²SCAN+rVV10": -0.63, "rev-vdW-DF2": -0.55, "optB88-vdW": -0.83, "HSE06-D3(BJ)": -0.7, "ωB97M-V": -0.7}, {"member": "Ru(cymene)(chd) [(1,3-cyclohexadiene)(p-cymene)ruthenium]", "r²SCAN+rVV10": -0.84, "rev-vdW-DF2": -0.77, "optB88-vdW": -1.13, "HSE06-D3(BJ)": -0.94, "ωB97M-V": -0.98}, {"member": "Ru(dmbd)(CO)₃ [tricarbonyl(2,3-dimethylbutadiene)ruthenium]", "r²SCAN+rVV10": -0.61, "rev-vdW-DF2": -0.54, "optB88-vdW": -0.83, "HSE06-D3(BJ)": -0.67, "ωB97M-V": -0.68}, {"member": "Ru(tmm)(CO)₃ [tricarbonyl(trimethylenemethane)ruthenium]", "r²SCAN+rVV10": -0.59, "rev-vdW-DF2": -0.53, "optB88-vdW": -0.8, "HSE06-D3(BJ)": -0.67, "ωB97M-V": -0.62}, {"member": "RuCpEt(CO)₂ [dicarbonyl(cyclopentadienyl)(ethyl)ruthenium]", "r²SCAN+rVV10": -0.66, "rev-vdW-DF2": -0.59, "optB88-vdW": -0.88, "HSE06-D3(BJ)": -0.73, "ωB97M-V": -0.75}, {"member": "RuCp₂ [bis(cyclopentadienyl)ruthenium]", "r²SCAN+rVV10": -0.62, "rev-vdW-DF2": -0.57, "optB88-vdW": -0.81, "HSE06-D3(BJ)": -0.71, "ωB97M-V": -0.7}, {"member": "RuO₄ [ruthenium tetroxide]", "r²SCAN+rVV10": -0.56, "rev-vdW-DF2": -0.4, "optB88-vdW": -0.61, "HSE06-D3(BJ)": -0.48}, {"member": "Ta(NMe₂)₅ [pentakis(dimethylamido)tantalum]", "r²SCAN+rVV10": -0.74, "rev-vdW-DF2": -0.66, "optB88-vdW": -1.04, "HSE06-D3(BJ)": -0.84, "ωB97M-V": -0.85}]}, {"quantity": "the energy of the fastest reaction's top on the full layer, from the reactants, in eV", "methods_and_checks": ["Plane-wave PAW DFT on slabs in the DFT code. Learned potentials proposed the structures, r²SCAN+rVV10 converged them, and any other method is a single point on those. Energies have no zero-point terms. Each member has the fastest of its searched reactions, by transition-state theory at 250 °C and 10 Pa, so the sort can change along the series. A product can fall back until its by-product leaves, or until a further step uses it up, which is assumed to take a second. An H atom that splits off an arriving molecule on a metal is assumed not to return. The layer is one packing in a small periodic cell, on an ideal slab, and a missing molecule repeats in every cell. A real layer has a range of gaps, and boundaries and dirt, and can spread aside to make room. A co-reactant can also change it, as by hydrolysing a silane's remaining ligands. So these numbers don't say whether a real film grows. No barrier in a layer has been checked against a measurement. Forty cases on layers were searched again, from another seed and with twice the effort. In r²SCAN+rVV10, 76 bound states moved by 0.06 eV on average (5% of the binding), and three were lower by 0.2 to 0.9 eV. 126 reactions' tops moved by 0.15 eV (13% of their mean distance from the gas's level): 12 were lower by 0.2 to 1.3 eV, and 14 higher by 0.2 to 1.0. So the fastest rate at 250 °C moved over a hundredfold on 17 of 75 faces. Both searches share their potentials and their rules for sites, and can miss the same path. These are calculated steps on ideal slabs, and no forecast of whether or where a film grows, even where the methods agree. A rule that we built on such steps called 22 of 50 published cases of selective deposition rightly (44%), where always saying “no selectivity” gets 25."], "members": [{"member": "CoCp(CO)₂ [dicarbonyl(cyclopentadienyl)cobalt]", "note": "[C₄H₁₂NSi]* + CoCp(CO)₂ → [C₄H₁₂NSi]Co(C₅H₅)(CO)* + CO, where the inhibitor's group is in square brackets.", "r²SCAN+rVV10": 1.21, "rev-vdW-DF2": 1.31, "optB88-vdW": 1.09, "HSE06-D3(BJ)": 1.09}, {"member": "CoCp₂ [bis(cyclopentadienyl)cobalt]", "note": "O–H* + CoCp₂ → O–Co(C₅H₅)* + CpH. Its top is a constrained structure, and no saddle.", "r²SCAN+rVV10": 1.16, "rev-vdW-DF2": 1.21, "optB88-vdW": 0.83, "HSE06-D3(BJ)": 1.13}, {"member": "Hf(NMe₂)₄ [tetrakis(dimethylamido)hafnium]", "note": "O–H* + Hf(NMe₂)₄ → O–Hf(NMe₂)₃* + HNMe₂. Its top is a constrained structure, and no saddle.", "r²SCAN+rVV10": -0.31, "rev-vdW-DF2": -0.25, "optB88-vdW": -0.61, "HSE06-D3(BJ)": -0.4, "ωB97M-V": -0.36}, {"member": "HfCl₄ [hafnium tetrachloride]", "note": "O–H* + HfCl₄ → O–HfCl₃* + HCl.", "r²SCAN+rVV10": 0.21, "rev-vdW-DF2": 0.29, "optB88-vdW": 0.06, "HSE06-D3(BJ)": 0.11, "ωB97M-V": 0.21}, {"member": "MoO₂Cl₂ [dichlorodioxomolybdenum]", "note": "O–H* + MoO₂Cl₂ → O–MoO₂Cl* + HCl.", "r²SCAN+rVV10": 0.64, "rev-vdW-DF2": 0.72, "optB88-vdW": 0.49, "HSE06-D3(BJ)": 0.52}, {"member": "Ru(C₆H₆)(chd) [(benzene)(1,3-cyclohexadiene)ruthenium]", "note": "O–H* + Ru(C₆H₆)(chd) → O–Ru(C₆H₆)(chd·H)*.", "r²SCAN+rVV10": 1.5, "rev-vdW-DF2": 1.56, "optB88-vdW": 1.13, "HSE06-D3(BJ)": 1.5, "ωB97M-V": 1.63}, {"member": "Ru(EtCp)(dmpd) [(2,4-dimethylpentadienyl)(ethylcyclopentadienyl)ruthenium]", "note": "O–H* + Ru(EtCp)(dmpd) → O–Ru(EtCp)* + Hdmpd. Its top is a constrained structure, and no saddle.", "r²SCAN+rVV10": 1.14, "rev-vdW-DF2": 1.23, "optB88-vdW": 0.76, "HSE06-D3(BJ)": 1.17, "ωB97M-V": 1.12}, {"member": "Ru(EtCp)₂ [bis(ethylcyclopentadienyl)ruthenium]", "note": "O–H* + Ru(EtCp)₂ → O–Ru(EtCp)* + EtCpH.", "r²SCAN+rVV10": 1.71, "rev-vdW-DF2": 1.7, "optB88-vdW": 1.25, "HSE06-D3(BJ)": 1.8, "ωB97M-V": 1.93}, {"member": "Ru(PhEt)(Et-chd) [(1-ethyl-1,4-cyclohexadiene)(ethylbenzene)ruthenium]", "note": "O–H* + Ru(PhEt)(Et-chd) → O–Ru(PhEt)(Et-chd·H)*.", "r²SCAN+rVV10": 1.14, "rev-vdW-DF2": 1.2, "optB88-vdW": 0.75, "HSE06-D3(BJ)": 1.15, "ωB97M-V": 1.0}, {"member": "Ru(acac)₂(CO)₂ [bis(acetylacetonato)dicarbonylruthenium]", "note": "O–H* + Ru(acac)₂(CO)₂ → O–Ru(acac)(CO)₂* + Hacac. Its top is a constrained structure, and no saddle.", "r²SCAN+rVV10": 0.58, "rev-vdW-DF2": 0.71, "optB88-vdW": 0.25, "HSE06-D3(BJ)": 0.56, "ωB97M-V": 0.43}, {"member": "Ru(chd)(CO)₃ [tricarbonyl(1,3-cyclohexadiene)ruthenium]", "note": "[C₄H₁₂NSi]* + Ru(chd)(CO)₃ → [C₄H₁₂NSi]Ru(chd)(CO)₂* + CO, where the inhibitor's group is in square brackets.", "r²SCAN+rVV10": 1.28, "rev-vdW-DF2": 1.31, "optB88-vdW": 1.04, "HSE06-D3(BJ)": 1.27, "ωB97M-V": 1.11}, {"member": "Ru(cymene)(chd) [(1,3-cyclohexadiene)(p-cymene)ruthenium]", "note": "O–H* + Ru(cymene)(chd) → O–Ru(cymene)(chd·H)*. Its top is a constrained structure, and no saddle.", "r²SCAN+rVV10": 1.04, "rev-vdW-DF2": 1.14, "optB88-vdW": 0.65, "HSE06-D3(BJ)": 1.11, "ωB97M-V": 1.04}, {"member": "Ru(dmbd)(CO)₃ [tricarbonyl(2,3-dimethylbutadiene)ruthenium]", "note": "[C₄H₁₂NSi]* + Ru(dmbd)(CO)₃ → [C₄H₁₂NSi]Ru(dmbd)(CO)₂* + CO, where the inhibitor's group is in square brackets.", "r²SCAN+rVV10": 1.15, "rev-vdW-DF2": 1.18, "optB88-vdW": 0.93, "HSE06-D3(BJ)": 1.26, "ωB97M-V": 1.16}, {"member": "Ru(tmm)(CO)₃ [tricarbonyl(trimethylenemethane)ruthenium]", "note": "O–H* + Ru(tmm)(CO)₃ → O–Ru(CO)₃(tmm·H)*.", "r²SCAN+rVV10": 0.71, "rev-vdW-DF2": 0.77, "optB88-vdW": 0.46, "HSE06-D3(BJ)": 0.77, "ωB97M-V": 0.84}, {"member": "RuCpEt(CO)₂ [dicarbonyl(cyclopentadienyl)(ethyl)ruthenium]", "note": "O–H* + RuCpEt(CO)₂ → O–RuEt(CO)₂* + CpH.", "r²SCAN+rVV10": 1.14, "rev-vdW-DF2": 1.2, "optB88-vdW": 0.81, "HSE06-D3(BJ)": 1.17, "ωB97M-V": 1.4}, {"member": "RuCp₂ [bis(cyclopentadienyl)ruthenium]", "note": "O–H* + RuCp₂ → O–Ru(C₅H₅)* + CpH.", "r²SCAN+rVV10": 1.9, "rev-vdW-DF2": 1.9, "optB88-vdW": 1.53, "HSE06-D3(BJ)": 2.03, "ωB97M-V": 2.18}, {"member": "RuO₄ [ruthenium tetroxide]", "note": "[C₄H₁₁NSi]H* + RuO₄ → [C₄H₁₁NSi]ORuO₂(OH)*, where the inhibitor's group is in square brackets.", "r²SCAN+rVV10": -0.18, "rev-vdW-DF2": -0.14, "optB88-vdW": -0.28, "HSE06-D3(BJ)": -0.25}, {"member": "Ta(NMe₂)₅ [pentakis(dimethylamido)tantalum]", "note": "O–H* + Ta(NMe₂)₅ → O–Ta(NMe₂)₄* + HNMe₂. Its top is a constrained structure, and no saddle.", "r²SCAN+rVV10": 0.34, "rev-vdW-DF2": 0.48, "optB88-vdW": 0.03, "HSE06-D3(BJ)": 0.34, "ωB97M-V": 0.24}]}]}